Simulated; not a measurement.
{"reaction": "NbF5 + SiH2I2 → NbF4I + SiH2FI", "what": "Exchange of ligands in the gas: F on Nb changes places with I on the Si of SiH2I2.", "about": "One reaction of two uncharged molecules in the gas. The first is a precursor for atomic layer or chemical vapour deposition, a fragment of one or the product of its earlier exchanges, and the other a co-reactant, etchant, by-product or radical that it may meet. Such reactions run where doses overlap, and are only analogues of those on a surface. The reaction was listed by rule, so the same pair may react faster in another way, and its molecules may never have been made. Each is taken as a monomer, though some, such as BH3 and many of Al's, dimerise. Formulas show which atoms are joined, and no multiple bonds.", "method": {"program": "PySCF 2.15.1, in Gaussian basis sets with density fitting. Elements beyond Kr have scalar-relativistic core potentials, and lighter ones no relativity.", "search": "The learned potential OrbMol-v2 searched each molecule's shapes, conformers and spins. It sought the path from random guesses with the bonds half made, and by drawing the free molecules together, and followed each saddle down on both sides. Isomers of one complex are taken to interconvert freely.", "structures": "The lowest few forms of each molecule and the lowest path's saddles were relaxed in ωB97X-D3(BJ), in def2-TZVP with def2-SVP on C and H. So were that path's intermediates, and the reactants' complex and the deepest one where the potential binds them by over 34 kJ/mol, in one whole spin. That functional also gave the harmonic vibrations (by finite differences), the dipoles, the Mayer bond orders and the Hirshfeld charges, whose free atoms are spherical, spin-restricted Hartree–Fock ones.", "energies": "Single points on those structures in def2-TZVPD, with no counterpoise correction. ωB97M-V is the main method, and each molecule has the spin that is lowest in it. Open shells are unrestricted, and so is a singlet saddle, pair's complex or molecule with a partly filled d shell, where ωB97X-D3(BJ) finds that lower. Those states were tested for stability only in that functional, from which the others start. The d⁰ molecules of Cr, Ru and Os were tested too, unless a doubt says otherwise, but are taken as open shells only where all four functionals prefer that by 8 kJ/mol or more, since exact exchange favours it. Other singlet molecules are restricted and untested. r²SCAN has no exact exchange, and usually puts barriers too low. Spin–orbit coupling is left out, but for the levels of free O, OH and halogen atoms, which are from separate first-order PBE0 runs in our DFT code.", "CCSD(T)": "On restricted Hartree–Fock orbitals with a frozen core, in def2-TZVPP, plus MP2's change on going to def2-QZVPP. It isn't extrapolated to a complete basis. Transition metals' outer s and p shells, and the d shells of Ga to Br and In to I, are correlated in these valence bases with no counterpoise correction, which overbinds their saddles and complexes (by up to 26 kJ/mol, or 39%, in a few tests in MP2).", "thermal_terms": "Ideal gases at 1 bar, of rigid rotors with unscaled harmonic vibrations, each in one conformer. The entropy of modes under about 100 cm⁻¹ is damped by Grimme's formula. All the methods share these terms.", "rates": "Transition-state theory from the free reactants over each saddle, with Eckart's tunnelling. That is in series with their meeting, as hard spheres 5 Å across, and with the products' parting, by detailed balance with such a meeting (or for a single product, with its falling apart at kT/h). They're forward rates, in the limit of high pressure, with any complex in a steady state. An error of 10 kJ/mol changes one eightfold at 300 °C. The shared entropies' error can be tenfold too, and isn't in the spread."}, "known_errors": ["Against measurements on small molecules, ωB97M-V missed three of our five marks. Its reaction enthalpies are off by 7 kJ/mol on average (8%) in 27 cases with no transition metal, which passed, and by 20 (24%) in 14 with one, which missed. Its 16 rates of abstraction are off threefold on average, which passed. Its 12 other rates are off twentyfold, and their changes between like cases by 106%, which missed. The worst are its only two of transition metals: Ti(NMe2)4 with NH3 is ten million times too slow, for no known reason, and Fe(CO)4 with H2, which changes spin, 20,000 times too fast. Its 20 activation energies are off by 7 kJ/mol (42%), which missed. In that order CCSD(T), which lacks that Ti case, is off by 6%, 16%, elevenfold, eightfold and 21%. Four more cases have no calculated rate. Nearly all the rates are of silanes and germanes, and none is of Mo, W, Ru, Rh or Ir, nor of an exchange between centres, a silylation, an addition to an oxo or a transfer of O.", "In 47 random cases with a rate, most of them small, a separate search from other random starts gave one over ten times higher in 1 (2%), by 300,000 times, and over ten times lower in 2.", "DFT refines only the potential's lowest saddle for a stage, unless that fails. "], "molecules": {"NbF5": {"spin": "singlet", "reacting_bonds": ["Nb–F 1.87 Å, order 0.93"], "charges_e": ["Nb +1.16"], "dipole_D": 0.01, "symmetry_number": 6}, "SiH2I2": {"spin": "singlet", "reacting_bonds": ["Si–I 2.41 Å, order 1.18"], "charges_e": ["Si +0.24"], "dipole_D": 0.84, "symmetry_number": 2}, "NbF4I": {"spin": "singlet", "reacting_bonds": ["Nb–I 2.59 Å, order 1.23"], "charges_e": ["Nb +0.98"], "dipole_D": 1.8, "symmetry_number": 2}, "SiH2FI": {"spin": "singlet", "reacting_bonds": ["Si–F 1.60 Å, order 1.11"], "charges_e": ["Si +0.39"], "dipole_D": 1.24, "symmetry_number": 1}}, "reaction_enthalpy_at_298_K_kJ_mol": {"ωB97M-V": -8.0, "PW6B95-D3(BJ)": -15.0, "PBE0-D3(BJ)": -7.3, "r²SCAN-D4": -13.4, "CCSD(T)": -18.4, "range": "11.1 kJ/mol, 89% of their mean size", "signs": "agree"}, "of_which_zero_point_kJ_mol": 1.1, "reaction_entropy_at_298_K_J_mol_K": 14.8, "ωB97M-V_reaction_free_energy_at_1_bar_kJ_mol": {"100 °C": -13.5, "200 °C": -14.9, "300 °C": -16.3, "400 °C": -17.6}, "paths": [{"whole_spin": "singlet", "tries": 192, "path": "The lowest found. A lower one may exist.", "stages": [{"saddle_between": "the reactants' complex and the products' complex, by descents in DFT", "imaginary_mode_cm-1": "146i", "enthalpy_over_the_free_reactants_at_298_K_kJ_mol": {"ωB97M-V": 46.0, "PW6B95-D3(BJ)": 40.0, "PBE0-D3(BJ)": 49.3, "r²SCAN-D4": 46.8, "CCSD(T)": 43.1, "range": "9.3 kJ/mol, 21% of their mean size", "signs": "agree"}, "of_which_zero_point_kJ_mol": 3.1, "entropy_at_298_K_J_mol_K": -170.5, "parting": ["Nb–F 2.13 Å, order 0.33", "Si–I 2.75 Å, order 0.59"], "forming": ["Nb–I 2.80 Å, order 0.76", "Si–F 1.81 Å, order 0.58"], "charge_on_the_first_reactants_atoms_e": -0.04, "structure_Å": "Nb 0.00 0.00 0.00; F -0.46 -0.54 1.69; F 1.22 1.34 0.21; F -1.47 1.14 -0.14; F 1.27 -1.34 -0.19; F -1.38 -1.48 -0.66; I -0.06 0.01 -2.80; Si -2.22 -1.60 -2.26; H -3.17 -0.49 -2.06; H -2.66 -2.92 -1.79; I -2.27 -2.16 -4.66"}]}], "rates": {"°C": [100, 200, 300, 400], "log10_rate_constant_cm3_per_molecule_and_s": {"ωB97M-V": [-21.8, -20.3, -19.3, -18.6], "PW6B95-D3(BJ)": [-21.0, -19.7, -18.8, -18.2], "PBE0-D3(BJ)": [-22.3, -20.7, -19.6, -18.9], "r²SCAN-D4": [-21.9, -20.4, -19.4, -18.7], "CCSD(T)": [-21.4, -20.0, -19.1, -18.4], "range": [1.3, 1.0, 0.8, 0.7]}, "ωB97M-V_log10_chance_per_collision": [-12.1, -10.7, -9.8, -9.1], "ωB97M-V_limited_at_300_°C_by": "a saddle", "ωB97M-V_tunnelling_factor_at_the_highest_saddle": [1.0, 1.0, 1.0, 1.0]}, "run_times": ["search over shapes, conformers and spins, with the learned potential OrbMol-v2, 4 runs (5 to 6 atoms): 8 to 26 s each on 4 vCPUs (AMD EPYC, Intel Xeon).", "ωB97X-D3(BJ) relaxations and vibrations, and single points in four functionals, in PySCF, 2 runs (6 atoms): 133 to 665 s each on 8 vCPUs (AMD EPYC).", "ωB97X-D3(BJ) relaxations and vibrations, and single points in four functionals, in PySCF, 2 runs (5 atoms): 83 to 118 s each on 4 vCPUs (AMD EPYC, Intel Xeon).", "search for a reaction's path, with the learned potential OrbMol-v2, 2 runs (11 atoms): 151 to 225 s each on 16 vCPUs (Intel Xeon).", "ωB97X-D3(BJ) saddle search and vibrations, and single points in four functionals, in PySCF (11 atoms): 2,245 s on 16 vCPUs (Intel Xeon).", "CCSD(T) in a triple-zeta basis, and MP2 in that and a quadruple-zeta one, in PySCF (11 atoms): 7,527 s on 32 vCPUs (AMD EPYC).", "CCSD(T) in a triple-zeta basis, and MP2 in that and a quadruple-zeta one, in PySCF, 2 runs (5 to 6 atoms): 122 to 463 s each on 8 vCPUs (AMD EPYC).", "CCSD(T) in a triple-zeta basis, and MP2 in that and a quadruple-zeta one, in PySCF (6 atoms): 521 s on 16 vCPUs (AMD EPYC).", "CCSD(T) in a triple-zeta basis, and MP2 in that and a quadruple-zeta one, in PySCF (5 atoms): 98 s on 4 vCPUs (AMD EPYC)."]}